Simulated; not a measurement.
{"formula": "CrSb2Se4", "space_group": "C2/m", "property": "Bader charges", "method": {"name": "r²SCAN+rVV10, with Bader's analysis of the density", "program": "our DFT code", "known_error": "In our tests on over 100 crystals, our DFT code's and VASP's mean charges of an element differed by 0.01 e in the median, and by about 0.3 e at most, in perchlorates, where our DFT code's match a calculation with all the electrons."}, "notes": ["Sites are numbered by element in the order of the structure's list, and are given only where an element's atoms differ by 0.05 e or more.", "A Bader charge is not an oxidation state: in a salt it's usually smaller, and in an alloy it also counts how the atoms share the space.", "Our own script averages the atoms' charges, and gives any maximum of the density on a bond between two like atoms of a non-metal or metalloid to those atoms.", "Electrons between the atoms, as in an electride, count as an atom's unless the density has a maximum there.", "The values leave out spin–orbit coupling.", "The remaining notes are on the crystal's structure and ground state.", "Without a U, r²SCAN+rVV10 can turn an insulating sulfide or selenide with moments into a metal, as r²SCAN did GaV₄S₈ in our tests, though most such metals had no gap in HSE06 either.", "r²SCAN+rVV10 can give a metal moments that are too large, or that the real one lacks, and can choose the wrong order."], "values": {"mean_charges_e": {"Cr": 1.13, "Sb": 0.99, "Se": -0.78}, "charges_of_unlike_sites_e": {"Se1": -0.75, "Se2": -0.75, "Se3": -0.79, "Se4": -0.82}, "mean_basin_volumes_Å3": {"Cr": 12.1, "Sb": 24.0, "Se": 29.6}}, "structure": {"cell": {"a": 12.977, "b": 3.991, "c": 15.242, "beta": 115.29}, "sites": [["Cr", "2a", 0, 0, 0], ["Cr", "2c", 0, 0, 0.5], ["Sb", "4i", 0.2283, 0, 0.3756], ["Sb", "4i", 0.3541, 0, 0.1335], ["Se", "4i", 0.0132, 0, 0.171], ["Se", "4i", 0.1608, 0, 0.673], ["Se", "4i", 0.345, 0, 0.9576], ["Se", "4i", 0.3993, 0, 0.5518]], "relaxed_in": "r²SCAN+rVV10", "starting_structure": "a guess, made by putting other elements into another crystal's structure, and relaxing or resizing it with learned potentials"}, "ground_state": {"method": "r²SCAN+rVV10", "program": "our DFT code", "energy_above_hull_meV_per_atom": 83, "magnetic_order": "ferromagnetic"}, "run_times": {"this_property": ["Our DFT code, r²SCAN+rVV10 single point with Bader charges (14 atoms, 320 k-points, spin-polarised): 1.8 min on 16 vCPUs (AMD EPYC)."]}}